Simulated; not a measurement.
{"series": "Reactions of HfCp2Cl2, by its Hf–Cl, at models of a dielectric's sites", "what_changes": "the site", "about": "These values are gathered from the members' own records, and the series may have further members that aren't given here. A pair of members is compared in the methods that have both. The methods disagree on it if two put it in opposite orders, each by more than any stated margin, and it's otherwise too close to tell if one is within that margin. Signs are counted likewise. A percentage is null where the mean size is within the margin. Agreement between methods doesn't show that they're right.", "quantities": [{"quantity": "the reaction's enthalpy at 298 K, in kJ/mol", "methods_and_checks": ["Single points in def2-TZVPD in PySCF, on ωB97X-D3(BJ) structures (or in a few cases ωB97X-V's) that the learned potential OrbMol-v2 proposed, with harmonic thermal terms. Each is one reaction of free molecules in the gas, which was listed by rule, and the pair may react faster in another way. Against measurements on small molecules, ωB97M-V missed three of our five marks. Its reaction enthalpies are off by 7 kJ/mol on average (8%) in 27 cases with no transition metal, which passed, and by 20 (24%) in 14 with one, which missed. Its 16 rates of abstraction are off threefold on average, which passed. Its 12 other rates are off twentyfold, and their changes between like cases by 106%, which missed. The worst are its only two of transition metals: Ti(NMe2)4 with NH3 is ten million times too slow, for no known reason, and Fe(CO)4 with H2, which changes spin, 20,000 times too fast. Its 20 activation energies are off by 7 kJ/mol (42%), which missed. In that order CCSD(T), which lacks that Ti case, is off by 6%, 16%, elevenfold, eightfold and 21%. Four more cases have no calculated rate. Nearly all the rates are of silanes and germanes, and none is of Mo, W, Ru, Rh or Ir, nor of an exchange between centres, a silylation, an addition to an oxo or a transfer of O. The second reactant is a small molecule that stands for one site of a surface, and its other groups only cap the bonds that would go on into the solid. It's free in the gas, so it lacks the solid's stiffness, crowding and neighbouring sites, and a cap that bends round and binds can set a value or a trend. Each molecule is taken as a monomer, though some dimerise, as many of Al's do. No site's model was checked against a measurement on a surface. So a small difference between two sites may be chance."], "members": [{"member": "a K centre, which is a threefold Si with an unpaired electron (silicon nitride, as Si(NH2)3): HfCp2Cl2 + Si(NH2)3 → HfCp2Cl + SiCl(NH2)3 (Cp is cyclopentadienyl, C5H5)", "note": "Its own record has doubts.", "ωB97M-V": -54.7, "PW6B95-D3(BJ)": -39.1, "PBE0-D3(BJ)": -44.4, "r²SCAN-D4": -40.5}, {"member": "a carbosilane ring of two Si (a low-k SiOCH, as cyclo[CH2SiH2CH2SiH2]), at its Si–C: HfCp2Cl2 + cyclo[CH2SiH2CH2SiH2] → Hf(CH2SiH2CH2SiH2Cl)Cp2Cl (Cp is cyclopentadienyl, C5H5)", "ωB97M-V": -16.6, "PW6B95-D3(BJ)": -11.3, "PBE0-D3(BJ)": -13.0, "r²SCAN-D4": -8.2}, {"member": "a geminal silanol (silica, as Si(OH)2(OSiH3)2), at its H–OSi(OH)(OSiH3)2: HfCp2Cl2 + Si(OH)2(OSiH3)2 → Hf(OSi(OH)(OSiH3)2)Cp2Cl + HCl (Cp is cyclopentadienyl, C5H5)", "note": "Its own record has doubts.", "ωB97M-V": -6.4, "PW6B95-D3(BJ)": -4.1, "PBE0-D3(BJ)": -0.9, "r²SCAN-D4": -3.5}, {"member": "a hydride (silica, as SiH(OSiH3)3), at its H–Si(OSiH3)3: HfCp2Cl2 + SiH(OSiH3)3 → Hf(Si(OSiH3)3)Cp2Cl + HCl (Cp is cyclopentadienyl, C5H5)", "ωB97M-V": 150.4, "PW6B95-D3(BJ)": 145.8, "PBE0-D3(BJ)": 140.0, "r²SCAN-D4": 156.9}, {"member": "a hydride (silica, as SiH(OSiH3)3), at its Si–H: HfCp2Cl2 + SiH(OSiH3)3 → HfHCp2Cl + SiCl(OSiH3)3 (Cp is cyclopentadienyl, C5H5)", "note": "Its own record has doubts.", "ωB97M-V": 64.1, "PW6B95-D3(BJ)": 70.8, "PBE0-D3(BJ)": 64.3, "r²SCAN-D4": 63.4}, {"member": "a hydride on nitride (silicon nitride, as SiH(NH2)3), at its Si–H: HfCp2Cl2 + SiH(NH2)3 → HfHCp2Cl + SiCl(NH2)3 (Cp is cyclopentadienyl, C5H5)", "ωB97M-V": 51.9, "PW6B95-D3(BJ)": 57.1, "PBE0-D3(BJ)": 52.4, "r²SCAN-D4": 52.9}, {"member": "a lone silanol, in its smallest model (silica, as SiH3OH), at its H–OSiH3: HfCp2Cl2 + SiH3OH → Hf(OSiH3)Cp2Cl + HCl (Cp is cyclopentadienyl, C5H5)", "ωB97M-V": 11.2, "PW6B95-D3(BJ)": 14.1, "PBE0-D3(BJ)": 17.3, "r²SCAN-D4": 11.1}, {"member": "a pair of neighbouring silanols (silica, as HOSiH2OSiH2OH), at its H–OSiH2OSiH2OH: HfCp2Cl2 + HOSiH2OSiH2OH → Hf(OSiH2OSiH2OH)Cp2Cl + HCl (Cp is cyclopentadienyl, C5H5)", "note": "Its own record has doubts.", "ωB97M-V": -14.1, "PW6B95-D3(BJ)": -11.7, "PBE0-D3(BJ)": -9.9, "r²SCAN-D4": -13.4}, {"member": "a phenolic hydroxyl (an oxidised carbon mask, or a resist, as C6H5OH), at its H–OC6H5: HfCp2Cl2 + C6H5OH → Hf(OC6H5)Cp2Cl + HCl (Cp is cyclopentadienyl, C5H5)", "ωB97M-V": 17.5, "PW6B95-D3(BJ)": 21.2, "PBE0-D3(BJ)": 23.6, "r²SCAN-D4": 18.3}, {"member": "a silanol beside a fluoride (silica, as SiF(OH)(OSiH3)2), at its H–OSiF(OSiH3)2: HfCp2Cl2 + SiF(OH)(OSiH3)2 → Hf(OSiF(OSiH3)2)Cp2Cl + HCl (Cp is cyclopentadienyl, C5H5)", "note": "Its own record has doubts.", "ωB97M-V": -7.1, "PW6B95-D3(BJ)": -7.4, "PBE0-D3(BJ)": -0.1, "r²SCAN-D4": -1.8}, {"member": "a silanol beside a methyl (a low-k SiOCH, as Si(OH)(CH3)(OSiH3)2), at its H–OSi(CH3)(OSiH3)2: HfCp2Cl2 + Si(OH)(CH3)(OSiH3)2 → Hf(OSi(CH3)(OSiH3)2)Cp2Cl + HCl (Cp is cyclopentadienyl, C5H5)", "note": "Its own record has doubts.", "ωB97M-V": -4.6, "PW6B95-D3(BJ)": -4.0, "PBE0-D3(BJ)": 2.0, "r²SCAN-D4": 1.1}, {"member": "a silanol on nitride (silicon nitride, as Si(OH)(NH2)3), at its H–OSi(NH2)3: HfCp2Cl2 + Si(OH)(NH2)3 → Hf(OSi(NH2)3)Cp2Cl + HCl (Cp is cyclopentadienyl, C5H5)", "note": "Its own record has doubts.", "ωB97M-V": 5.6, "PW6B95-D3(BJ)": 8.5, "PBE0-D3(BJ)": 11.6, "r²SCAN-D4": 7.5}, {"member": "a silanone, which is an Si=O (silica, as Si(O)(OSiH3)2), at its Si–O: HfCp2Cl2 + Si(O)(OSiH3)2 → Hf(OSiCl(OSiH3)2)Cp2Cl (Cp is cyclopentadienyl, C5H5)", "ωB97M-V": -292.3, "PW6B95-D3(BJ)": -288.0, "PBE0-D3(BJ)": -291.3, "r²SCAN-D4": -285.5}, {"member": "a silazane ring of two Si (silicon nitride, as cyclo[NHSiH2NHSiH2]), at its H–cyclo[NSiH2NHSiH2]: HfCp2Cl2 + cyclo[NHSiH2NHSiH2] → Hf(cyclo[NSiH2NHSiH2])Cp2Cl + HCl (Cp is cyclopentadienyl, C5H5)", "note": "Its own record has doubts.", "ωB97M-V": 65.0, "PW6B95-D3(BJ)": 63.9, "PBE0-D3(BJ)": 66.3, "r²SCAN-D4": 68.0}, {"member": "a silazane ring of two Si (silicon nitride, as cyclo[NHSiH2NHSiH2]), at its Si–N: HfCp2Cl2 + cyclo[NHSiH2NHSiH2] → Hf(NHSiH2NHSiH2Cl)Cp2Cl (Cp is cyclopentadienyl, C5H5)", "note": "Its own record has doubts.", "ωB97M-V": -64.2, "PW6B95-D3(BJ)": -60.7, "PBE0-D3(BJ)": -63.1, "r²SCAN-D4": -62.2}, {"member": "a siloxane ring of three Si (silica, as cyclo[OSiH2OSiH2OSiH2]), at its Si–O: HfCp2Cl2 + cyclo[OSiH2OSiH2OSiH2] → Hf(OSiH2OSiH2OSiH2Cl)Cp2Cl (Cp is cyclopentadienyl, C5H5)", "ωB97M-V": -11.1, "PW6B95-D3(BJ)": -11.7, "PBE0-D3(BJ)": -10.6, "r²SCAN-D4": -8.5}, {"member": "a siloxane ring of two Si (silica, as cyclo[OSiH2OSiH2]), at its Si–O: HfCp2Cl2 + cyclo[OSiH2OSiH2] → Hf(OSiH2OSiH2Cl)Cp2Cl (Cp is cyclopentadienyl, C5H5)", "note": "Its own record has doubts.", "ωB97M-V": -121.2, "PW6B95-D3(BJ)": -116.3, "PBE0-D3(BJ)": -119.8, "r²SCAN-D4": -121.0}, {"member": "a twofold Si, which is a silylene (silica, as SiH3OSiOSiH3): HfCp2Cl2 + SiH3OSiOSiH3 → Hf(SiCl(OSiH3)2)Cp2Cl (Cp is cyclopentadienyl, C5H5)", "note": "Its own record has doubts.", "ωB97M-V": -101.0, "PW6B95-D3(BJ)": -110.5, "PBE0-D3(BJ)": -124.5, "r²SCAN-D4": -117.6}, {"member": "an E′ centre, which is a threefold Si with an unpaired electron (silica, as Si(OSiH3)3): HfCp2Cl2 + Si(OSiH3)3 → HfCp2Cl + SiCl(OSiH3)3 (Cp is cyclopentadienyl, C5H5)", "note": "Its own record has doubts.", "ωB97M-V": -54.4, "PW6B95-D3(BJ)": -39.4, "PBE0-D3(BJ)": -45.0, "r²SCAN-D4": -39.8}, {"member": "an amino group (silicon nitride, as Si(NH2)4), at its H–NHSi(NH2)3: HfCp2Cl2 + Si(NH2)4 → Hf(NHSi(NH2)3)Cp2Cl + HCl (Cp is cyclopentadienyl, C5H5)", "ωB97M-V": 80.1, "PW6B95-D3(BJ)": 81.2, "PBE0-D3(BJ)": 82.9, "r²SCAN-D4": 83.4}, {"member": "an amino group (silicon nitride, as Si(NH2)4), at its Si–NH2: HfCp2Cl2 + Si(NH2)4 → Hf(NH2)Cp2Cl + SiCl(NH2)3 (Cp is cyclopentadienyl, C5H5)", "note": "Its own record has doubts.", "ωB97M-V": 53.2, "PW6B95-D3(BJ)": 54.7, "PBE0-D3(BJ)": 53.5, "r²SCAN-D4": 50.6}, {"member": "an imide bridge (silicon nitride, as SiH3NHSiH3), at its H–N(SiH3)2: HfCp2Cl2 + SiH3NHSiH3 → Hf(N(SiH3)2)Cp2Cl + HCl (Cp is cyclopentadienyl, C5H5)", "ωB97M-V": 79.5, "PW6B95-D3(BJ)": 78.0, "PBE0-D3(BJ)": 82.1, "r²SCAN-D4": 84.7}, {"member": "an oxygen vacancy, which is an Si–Si bond (silica, as Si(OH)3(Si(OH)3)), at its Si–Si(OH)3: HfCp2Cl2 + Si(OH)3(Si(OH)3) → Hf(Si(OH)3)Cp2Cl + SiCl(OH)3 (Cp is cyclopentadienyl, C5H5)", "ωB97M-V": 36.9, "PW6B95-D3(BJ)": 40.4, "PBE0-D3(BJ)": 41.2, "r²SCAN-D4": 45.1}, {"member": "boron's hydroxyl (silica, as B(OH)(OSiH3)2), at its H–OB(OSiH3)2: HfCp2Cl2 + B(OH)(OSiH3)2 → Hf(OB(OSiH3)2)Cp2Cl + HCl (Cp is cyclopentadienyl, C5H5)", "ωB97M-V": 17.1, "PW6B95-D3(BJ)": 20.9, "PBE0-D3(BJ)": 23.8, "r²SCAN-D4": 19.3}], "agreement": {"margin": 4.0, "all methods": {"on_each_member's_sign": {"agree": 21, "disagree": 0, "too_close_to_tell": 3}, "on_each_pair's_order": {"agree": 261, "disagree": 2, "too_close_to_tell": 13}}, "PW6B95-D3(BJ) against ωB97M-V": {"on_each_member's_sign": {"agree": 23, "disagree": 0, "too_close_to_tell": 1}, "on_each_pair's_order": {"agree": 263, "disagree": 0, "too_close_to_tell": 13}, "mean_difference": 2.82, "mean_absolute_difference_as_percent_of_the_mean_size": 7.4, "mean_absolute_difference_in_changes_between_members_as_percent_of_their_mean_size": 6.0}, "PBE0-D3(BJ) against ωB97M-V": {"on_each_member's_sign": {"agree": 21, "disagree": 0, "too_close_to_tell": 3}, "on_each_pair's_order": {"agree": 263, "disagree": 1, "too_close_to_tell": 12}, "mean_difference": 2.23, "mean_absolute_difference_as_percent_of_the_mean_size": 8.8, "mean_absolute_difference_in_changes_between_members_as_percent_of_their_mean_size": 7.0}, "r²SCAN-D4 against ωB97M-V": {"on_each_member's_sign": {"agree": 21, "disagree": 0, "too_close_to_tell": 3}, "on_each_pair's_order": {"agree": 262, "disagree": 0, "too_close_to_tell": 14}, "mean_difference": 3.15, "mean_absolute_difference_as_percent_of_the_mean_size": 8.4, "mean_absolute_difference_in_changes_between_members_as_percent_of_their_mean_size": 6.8}}}, {"quantity": "the enthalpy of the fastest path's highest saddle over the free reactants at 298 K, in kJ/mol", "methods_and_checks": ["Single points in def2-TZVPD in PySCF, on ωB97X-D3(BJ) structures (or in a few cases ωB97X-V's) that the learned potential OrbMol-v2 proposed, with harmonic thermal terms. Each is one reaction of free molecules in the gas, which was listed by rule, and the pair may react faster in another way. Against measurements on small molecules, ωB97M-V missed three of our five marks. Its reaction enthalpies are off by 7 kJ/mol on average (8%) in 27 cases with no transition metal, which passed, and by 20 (24%) in 14 with one, which missed. Its 16 rates of abstraction are off threefold on average, which passed. Its 12 other rates are off twentyfold, and their changes between like cases by 106%, which missed. The worst are its only two of transition metals: Ti(NMe2)4 with NH3 is ten million times too slow, for no known reason, and Fe(CO)4 with H2, which changes spin, 20,000 times too fast. Its 20 activation energies are off by 7 kJ/mol (42%), which missed. In that order CCSD(T), which lacks that Ti case, is off by 6%, 16%, elevenfold, eightfold and 21%. Four more cases have no calculated rate. Nearly all the rates are of silanes and germanes, and none is of Mo, W, Ru, Rh or Ir, nor of an exchange between centres, a silylation, an addition to an oxo or a transfer of O. The second reactant is a small molecule that stands for one site of a surface, and its other groups only cap the bonds that would go on into the solid. It's free in the gas, so it lacks the solid's stiffness, crowding and neighbouring sites, and a cap that bends round and binds can set a value or a trend. Each molecule is taken as a monomer, though some dimerise, as many of Al's do. No site's model was checked against a measurement on a surface. So a small difference between two sites may be chance."]}]}